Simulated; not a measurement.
{"formula": "NiSiTe", "space_group": "Pca2_1", "property": "plasma frequency and Fermi velocity", "method": {"name": "r²SCAN", "program": "The DFT code and BoltzTraP2 26.3.1", "known_error": "In our tests on 28 metals, its plasma frequencies missed the measured ones by 13% in the median and were mostly too high, most of all in the magnets Fe and FeSn, at 1.7 and 2.6 times the measured."}, "notes": ["BoltzTraP2 interpolated the bands from 1152 irreducible k-points. The sums over the Fermi surface are at 300 K, without spin–orbit coupling. The plasma frequency is Drude's, unscreened. All electrons are taken to have one mean free path λ, which isn't calculated. Correlations that make electrons heavier are left out."], "caution": "Some of these results are doubtful; see the notes after them.", "values": {"plasma_frequency_eV": 1.48, "rms_fermi_velocity_1e5_m_per_s": 3.5, "resistivity_times_mean_free_path_1e-16_ohm_m2": 81.7, "lowest_plasma_frequency_eV": 1.38, "highest_plasma_frequency_eV": 1.62, "resistivity_times_mean_free_path_along_best_axis_1e-16_ohm_m2": 66.2, "resistivity_times_mean_free_path_along_worst_axis_1e-16_ohm_m2": 97.3}, "structure": {"cell": {"a": 5.945, "b": 6, "c": 5.943}, "sites": [["Ni", "4a", 0.018, 0.2263, 0], ["Si", "4a", 0.1302, 0.1108, 0.364], ["Te", "4a", 0.1222, 0.6376, 0.1175]], "relaxed_in": "r²SCAN", "starting_structure": "a guess, made by putting other elements into a known structure and scaling its cell"}, "ground_state": {"method": "r²SCAN", "program": "dft", "energy_above_hull_meV_per_atom": 220, "magnetic_order": "none"}, "notes_on_the_results": {"notes": ["The plasma frequency is 1.62 eV along a, 1.43 along b and 1.38 along c, with a root mean square of 1.48. On their own k-mesh, these sums have 0.12 states per eV and atom at the Fermi level.", "The resistivity times λ is 66.2 × 10⁻¹⁶ Ω m² along a, 88.1 along b and 97.3 along c, with a harmonic mean of 81.7.", "In this method it has few carriers, whose number rests on a slight overlap of the bands, so these figures are only rough.", "The remaining notes are on the crystal's structure and ground state.", "Another structure of this formula, one built by analogy with a form of PtSiTe, in space group Pbca, lies 84 meV per atom below the crystal."]}, "run_times": {"this_property": ["r²SCAN single point with band energies, 7 runs (12 atoms, 200 k-points): from 18 s (bands at 175 k-points) to 84 s (bands at 1,152 k-points) on 16 vCPUs (AMD EPYC), summing to 4.3 min.", "BoltzTraP2, band interpolation and Boltzmann transport, 4 runs (12 atoms, 5 bands): from 2 s (75 irreducible k-points) to 8 s (1,152 irreducible k-points) on 4 vCPUs (Intel Xeon), summing to 16 s.", "Together these used 69 vCPU-minutes."]}}